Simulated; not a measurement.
{"material": "Fm-3m PbS(100) on Pm-3m SrTiO₃(100)", "family": "junctions of semiconductors and insulators", "design": {"substrate": "SrTiO3", "film": "PbS", "fit": 1}, "method": "One abrupt interface between two stoichiometric slabs in vacuum, at 0 K, with the film strained to the substrate. Indices are on the axes of each space group's standard setting. Each crystal was relaxed beforehand in r²SCAN+rVV10 in VASP. The learned potential PET-MAD ranked its faces and endings, and with D3 chose the arrangement, and but for magnetic metals and some other magnets set the film's thinning and inner displacements and each slab's far face, which DFT holds as they are. r²SCAN+rVV10 in our DFT code (PAW, 480 eV, dipole correction) relaxed up to 6 Å on each side of the interface, and the same atoms of each slab alone, for up to three pairs of endings. The values are those of the pair with the highest work of separation less the cost of its two cuts, which is the potential's less what the bare slabs gain in DFT. Band edges are those of the unstrained bulk crystals in HSE06, plus any spin–orbit shift, lined up by the atoms' potentials in each slab's middle, and followed to the interface along any field there. The spin–orbit shifts of PbS are HSE06's own, on that build. They're how far the whole zone's edges move, against the mean potential, when the coupling is turned on. The spin–orbit shifts of SrTiO₃ are from r²SCAN in VASP.", "check_against_measurements": {"summary": "The valence offsets were compared with published measurements on 103 pairs, whatever face was measured, and the conduction offsets on 40, many of them derived from measured gaps. They were 0.91 and 0.93 eV off (root mean square). Half of the valence offsets were within 0.38 eV, but 19 missed by over 1 eV, and the worst by 3.9 eV. Sorted afterwards, those with a face that is said to be made neutral by a partly filled plane, or with a warning of a field, did no better than predicting no change, and those with a gap of over 6 eV were about 1.2 eV off. The work and the dipole are unchecked. About a fifth of the library was added after this comparison: most of its magnets, ordered alloys and semimetals, every crystal of over 24 atoms, and those with Pr, Nd or a noble gas.", "properties": {"valence offset": {"bar": "missed, with a mean error in a change of 0.92 eV, against a bar of 0.35 and 1.76 for predicting no change", "least_change_taken_as_resolved": "0.95 eV"}, "conduction offset": {"bar": "missed, with a mean error in a change of 0.70 eV, against a bar of 0.35 and 1.42 for predicting no change", "least_change_taken_as_resolved": "0.95 eV"}}}, "known_limit": "Our DFT code often warns that a k-mesh, which is shifted off Γ, lacks the crystal's symmetry. For 107 bulk crystals with that warning, the HSE06 gaps were within 0.1 eV of VASP's. Its effect on the slabs is untested.", "warnings": ["Nothing tests how far the two crystals would react in time, or whether this interface could be grown. Other faces, endings or oxygen contents can give very different values."], "caution": "Some of these results are doubtful; see the notes after them.", "substrate": {"formula": "SrTiO3", "space_group": "Pm-3m", "lattice_lengths_A": [3.902, 3.902, 3.902], "face": "(100)", "cells_in_the_ending": 1, "outer_planes_before_relaxing": "TiO₂, SrO at 2.0 Å", "on_the_relaxed_bare_face": "each element's outermost atom lies at a depth of 0.0 Å for O, 0.1 Å for Ti and 1.8 Å for Sr", "hse06_gap_eV": 3.34, "r2scan_rvv10_gap_without_spin_orbit_coupling_eV": 2.27, "spin_orbit_coupling_included": true, "bare_ionisation_energy_eV": 7.17, "bare_electron_affinity_eV": 3.83}, "film": {"formula": "PbS", "space_group": "Fm-3m", "lattice_lengths_A": [5.944, 5.944, 5.944], "face": "(100)", "cells_in_the_ending": 1, "outer_planes_before_relaxing": "PbS, PbS at 3.0 Å", "on_the_relaxed_bare_face": "each element's outermost atom lies at a depth of 0.0 Å for Pb and 0.0 Å for S", "note": "The lattice lengths are the unstrained crystal's, and the bare levels the strained film's.", "hse06_gap_eV": 0.3, "r2scan_rvv10_gap_without_spin_orbit_coupling_eV": 0.59, "spin_orbit_coupling_included": true, "bare_ionisation_energy_eV": 4.63, "bare_electron_affinity_eV": 4.33}, "fit": "4 cells of PbS(100) on 5 of SrTiO₃(100), with [01-1] along [012], in 76.1 Å² and 189 atoms; the film is strained by +3.8% and +3.8% in the plane and −1.1% along its normal", "values": {"valence_offset_eV": 2.47, "conduction_offset_eV": -0.56, "work_of_separation_J_per_m2": 0.62, "shortest_distance_across_A": 2.62, "interface_dipole_eV": -0.06, "alignment": "straddling (type I), with the lower conduction edge in PbS and the higher valence edge in PbS"}, "standard_errors": {}, "definitions": {"valence_offset_eV": "The film's valence edge less the substrate's.", "conduction_offset_eV": "The film's conduction edge less the substrate's.", "work_of_separation_J_per_m2": "The energy to part the interface into two relaxed slabs, with the film still strained.", "shortest_distance_across_A": "The shortest distance between an atom of the substrate and one of the film.", "interface_dipole_eV": "How far joining raises the film's levels against the substrate's, from where a common vacuum level puts them."}, "search": ["the learned potential PET-MAD, with D3's dispersion, relaxed 32 placings of 2 pairs of endings, and has a work of separation of 0.64 J/m² for this one", "SrTiO₃ ends, before relaxing and in one cell of its face, in TiO₂, SrO at 2.0 Å", "PbS ends, before relaxing and in one cell of its face, in PbS, PbS at 3.0 Å"], "other_endings": ["in the same DFT with SrTiO₃ ending in SrO, TiO₂ at 2.0 Å, which ranks 0.07 J/m² behind: valence offset +1.57 eV, conduction offset −1.46 eV, dipole +1.62 eV and work of separation 0.56 J/m², with a bare ionisation energy of 4.59 eV for SrTiO₃ and Pb–O nearest across (its joined cell's furthest atom, of Pb, moved 0.58 Å)"], "bonding": "shortest distance across 2.62 Å (S–Ti, the film's atom first); contacts within 1.17 times their covalent radii and 0.7 Å of both atoms' shortest: S–Ti 2.6 per nm² at 2.62 Å, Pb–Ti 2.6 per nm² at 3.16–3.23 Å", "structure": {"cell_A": [[3.902, 7.804, 0.0], [-7.804, 3.902, 0.0], [0.0, 0.0, 56.0]], "symbols": "Sr O Ti O O Sr O Ti O O Sr O Ti O O Sr O Ti O O Sr O Ti O O Sr O Ti O O Sr O Ti O O Sr O Ti O O Sr O Ti O O Sr O Ti O O Sr O Ti O O Sr O Ti O O Sr O Ti O O Sr O Ti O O Sr O Ti O O Sr O Ti O O Sr O Ti O O Sr O Ti O O Sr O Ti O O Sr O Ti O O Sr O Ti O O Sr O Ti O O Sr O Ti O O Sr O Ti O O Sr O Ti O O Pb S Pb S Pb S Pb S Pb S Pb S Pb S Pb S Pb S Pb S Pb S Pb S Pb S Pb S Pb S Pb S Pb S Pb S Pb S Pb S Pb S Pb S Pb S Pb S Pb S Pb S Pb S Pb S Pb S Pb S Pb S Pb S", "substrate_atoms": 125, "positions_from_the_learned_potential_A": [[-3.9, 3.9, 7.78], [-1.95, 5.85, 7.57], [-1.95, 5.85, 9.47], [-3.9, 5.85, 9.52], [-1.95, 3.9, 9.52], [-3.9, 3.9, 11.53], [-1.95, 5.85, 11.48], [-1.95, 5.85, 13.42], [-3.9, 5.85, 13.42], [-1.95, 3.9, 13.42], [-3.9, 3.9, 15.37], [-1.95, 5.85, 15.37], [-1.95, 5.85, 17.32], [-3.9, 5.85, 17.32], [-1.95, 3.9, 17.32], [-3.9, 3.9, 19.27], [-1.95, 5.85, 19.27], [-1.98, 5.84, 21.17], [-3.89, 5.86, 21.22], [-1.93, 3.92, 21.22], [-3.88, 3.83, 23.24], [-1.95, 5.88, 23.17], [-2.04, 5.85, 24.99], [-3.91, 5.91, 24.96], [-1.98, 4.01, 25.27], [-3.9, 7.81, 7.78], [-1.95, 9.75, 7.57], [-1.95, 9.76, 9.47], [-3.9, 9.75, 9.52], [-1.95, 7.8, 9.52], [-3.9, 7.8, 11.53], [-1.95, 9.75, 11.48], [-1.95, 9.76, 13.42], [-3.9, 9.76, 13.42], [-1.95, 7.8, 13.42], [-3.9, 7.8, 15.37], [-1.95, 9.76, 15.37], [-1.95, 9.76, 17.32], [-3.9, 9.76, 17.32], [-1.95, 7.8, 17.32], [-3.9, 7.8, 19.27], [-1.95, 9.76, 19.27], [-1.97, 9.74, 21.21], [-3.88, 9.77, 21.21], [-1.94, 7.81, 21.21], [-3.91, 7.83, 23.2], [-1.94, 9.69, 23.2], [-2.02, 9.79, 25.12], [-3.85, 9.76, 25.15], [-1.85, 7.83, 25.28], [-7.8, 3.9, 7.78], [-5.86, 5.85, 7.57], [-5.85, 5.85, 9.47], [-0.0, 1.95, 9.52], [-5.85, 3.9, 9.52], [-7.8, 3.9, 11.53], [-5.85, 5.85, 11.48], [-5.85, 5.85, 13.42], [0.0, 1.95, 13.42], [-5.85, 3.9, 13.42], [0.0, 0.0, 15.37], [-5.85, 5.85, 15.37], [-5.85, 5.85, 17.32], [0.0, 1.95, 17.32], [-5.85, 3.9, 17.32], [0.0, 0.0, 19.27], [-5.85, 5.85, 19.27], [-5.88, 5.84, 21.16], [0.01, 1.95, 21.19], [-5.83, 3.91, 21.26], [3.88, 7.78, 23.22], [-5.91, 5.98, 23.12], [-5.86, 5.84, 24.92], [0.05, 1.99, 25.13], [-5.81, 3.96, 24.93], [0.0, 3.9, 7.78], [1.95, 5.85, 7.57], [1.95, 5.85, 9.47], [-0.0, 5.85, 9.52], [-5.85, 7.8, 9.52], [0.0, 3.9, 11.53], [1.95, 5.85, 11.48], [1.95, 5.85, 13.42], [0.0, 5.85, 13.42], [1.95, 3.9, 13.42], [0.0, 3.9, 15.37], [1.95, 5.85, 15.37], [1.95, 5.85, 17.32], [0.0, 5.85, 17.32], [1.95, 3.9, 17.32], [0.0, 3.9, 19.27], [1.95, 5.85, 19.27], [1.92, 5.83, 21.17], [0.02, 5.86, 21.23], [-5.83, 7.81, 21.15], [-0.08, 3.86, 23.24], [2.03, 5.77, 23.14], [1.84, 5.76, 24.95], [0.03, 5.89, 24.96], [-5.83, 7.83, 25.16], [0.0, 7.81, 7.78], [-1.95, 1.95, 7.57], [-1.95, 1.95, 9.47], [-0.0, 9.75, 9.52], [1.95, 7.8, 9.52], [0.0, 7.8, 11.53], [-1.95, 1.95, 11.48], [-1.95, 1.95, 13.42], [-3.9, 1.95, 13.42], [1.95, 7.8, 13.42], [0.0, 7.8, 15.37], [-1.95, 1.95, 15.37], [-1.95, 1.95, 17.32], [-3.9, 1.95, 17.32], [1.95, 7.8, 17.32], [0.0, 7.8, 19.27], [-1.95, 1.95, 19.27], [-1.97, 1.93, 21.23], [-3.89, 1.96, 21.24], [1.96, 7.81, 21.26], [-0.04, 7.83, 23.23], [-1.9, 2.02, 23.2], [-1.99, 1.79, 25.14], [-3.82, 1.96, 25.12], [1.98, 7.78, 24.97], [-3.83, 6.97, 48.43], [-6.69, 5.69, 48.4], [-6.73, 5.87, 45.65], [-3.78, 6.77, 45.69], [-3.8, 6.85, 42.55], [-6.73, 5.87, 42.55], [-6.73, 5.87, 39.61], [-3.8, 6.85, 39.61], [-3.8, 6.85, 36.67], [-6.73, 5.87, 36.67], [-6.73, 5.87, 33.73], [-3.8, 6.85, 33.73], [-3.7, 6.92, 30.71], [0.89, 2.02, 30.7], [0.71, 2.24, 27.84], [-3.57, 6.95, 27.97], [-5.78, 3.07, 48.43], [-4.74, 9.6, 48.4], [-4.78, 9.77, 45.65], [-5.73, 2.87, 45.69], [-5.75, 2.94, 42.55], [-4.78, 9.77, 42.55], [-4.78, 9.77, 39.61], [-5.75, 2.94, 39.61], [-5.75, 2.94, 36.67], [-4.78, 9.77, 36.67], [-4.78, 9.77, 33.73], [-5.75, 2.94, 33.73], [-1.89, 10.6, 30.73], [-4.59, 9.7, 30.71], [-4.45, 9.5, 27.83], [-1.9, 10.35, 27.73], [0.07, 5.02, 48.43], [-2.79, 3.74, 48.4], [-2.83, 3.92, 45.65], [0.12, 4.82, 45.69], [0.1, 4.9, 42.55], [-2.82, 3.92, 42.55], [-2.82, 3.92, 39.61], [0.1, 4.9, 39.61], [0.1, 4.9, 36.67], [-2.82, 3.92, 36.67], [-2.82, 3.92, 33.73], [0.1, 4.9, 33.73], [0.01, 4.82, 30.72], [-2.7, 3.85, 30.77], [-2.87, 3.96, 27.74], [-0.13, 4.77, 27.98], [-1.88, 1.12, 48.43], [-0.84, 7.64, 48.4], [-0.87, 7.82, 45.65], [-1.83, 0.92, 45.69], [-1.85, 0.99, 42.55], [-0.87, 7.82, 42.55], [-0.87, 7.82, 39.61], [-1.85, 0.99, 39.61], [-1.85, 0.99, 36.67], [-0.87, 7.82, 36.67], [-0.87, 7.82, 33.73], [-1.85, 0.99, 33.73], [-1.83, 1.13, 30.75], [-0.99, 7.89, 30.76], [-0.86, 7.77, 27.71], [-1.85, 1.38, 27.76]], "relaxed_positions_A": [[-3.9, 3.9, 7.78], [-1.95, 5.85, 7.57], [-1.95, 5.85, 9.47], [-3.9, 5.85, 9.52], [-1.95, 3.9, 9.52], [-3.9, 3.9, 11.53], [-1.95, 5.85, 11.48], [-1.95, 5.85, 13.42], [-3.9, 5.85, 13.42], [-1.95, 3.9, 13.42], [-3.9, 3.9, 15.37], [-1.95, 5.85, 15.37], [-1.95, 5.85, 17.32], [-3.9, 5.85, 17.32], [-1.95, 3.9, 17.32], [-3.9, 3.9, 19.27], [-1.95, 5.85, 19.27], [-1.98, 5.83, 21.19], [-3.89, 5.86, 21.22], [-1.93, 3.92, 21.22], [-3.89, 3.82, 23.26], [-1.94, 5.88, 23.18], [-2.03, 5.84, 25.0], [-3.9, 5.9, 24.96], [-1.97, 4.0, 25.26], [-3.9, 7.81, 7.78], [-1.95, 9.75, 7.57], [-1.95, 9.76, 9.47], [-3.9, 9.75, 9.52], [-1.95, 7.8, 9.52], [-3.9, 7.8, 11.53], [-1.95, 9.75, 11.48], [-1.95, 9.76, 13.42], [-3.9, 9.76, 13.42], [-1.95, 7.8, 13.42], [-3.9, 7.8, 15.37], [-1.95, 9.76, 15.37], [-1.95, 9.76, 17.32], [-3.9, 9.76, 17.32], [-1.95, 7.8, 17.32], [-3.9, 7.8, 19.27], [-1.95, 9.76, 19.27], [-1.97, 9.74, 21.24], [-3.88, 9.78, 21.21], [-1.94, 7.81, 21.21], [-3.91, 7.82, 23.22], [-1.94, 9.69, 23.2], [-2.02, 9.78, 25.15], [-3.85, 9.77, 25.14], [-1.86, 7.84, 25.27], [-7.8, 3.9, 7.78], [-5.86, 5.85, 7.57], [-5.85, 5.85, 9.47], [-0.0, 1.95, 9.52], [-5.85, 3.9, 9.52], [-7.8, 3.9, 11.53], [-5.85, 5.85, 11.48], [-5.85, 5.85, 13.42], [0.0, 1.95, 13.42], [-5.85, 3.9, 13.42], [0.0, 0.0, 15.37], [-5.85, 5.85, 15.37], [-5.85, 5.85, 17.32], [0.0, 1.95, 17.32], [-5.85, 3.9, 17.32], [0.0, 0.0, 19.27], [-5.85, 5.85, 19.27], [-5.88, 5.84, 21.18], [0.01, 1.95, 21.19], [-5.83, 3.92, 21.26], [3.88, 7.78, 23.23], [-5.9, 5.99, 23.13], [-5.86, 5.83, 24.94], [0.04, 1.98, 25.12], [-5.81, 3.96, 24.92], [0.0, 3.9, 7.78], [1.95, 5.85, 7.57], [1.95, 5.85, 9.47], [-0.0, 5.85, 9.52], [-5.85, 7.8, 9.52], [0.0, 3.9, 11.53], [1.95, 5.85, 11.48], [1.95, 5.85, 13.42], [0.0, 5.85, 13.42], [1.95, 3.9, 13.42], [0.0, 3.9, 15.37], [1.95, 5.85, 15.37], [1.95, 5.85, 17.32], [0.0, 5.85, 17.32], [1.95, 3.9, 17.32], [0.0, 3.9, 19.27], [1.95, 5.85, 19.27], [1.92, 5.82, 21.19], [0.01, 5.86, 21.23], [-5.83, 7.81, 21.15], [-0.08, 3.86, 23.26], [2.02, 5.76, 23.15], [1.84, 5.77, 24.97], [0.02, 5.89, 24.97], [-5.83, 7.83, 25.17], [0.0, 7.81, 7.78], [-1.95, 1.95, 7.57], [-1.95, 1.95, 9.47], [-0.0, 9.75, 9.52], [1.95, 7.8, 9.52], [0.0, 7.8, 11.53], [-1.95, 1.95, 11.48], [-1.95, 1.95, 13.42], [-3.9, 1.95, 13.42], [1.95, 7.8, 13.42], [0.0, 7.8, 15.37], [-1.95, 1.95, 15.37], [-1.95, 1.95, 17.32], [-3.9, 1.95, 17.32], [1.95, 7.8, 17.32], [0.0, 7.8, 19.27], [-1.95, 1.95, 19.27], [-1.97, 1.93, 21.24], [-3.89, 1.96, 21.23], [1.96, 7.81, 21.26], [-0.04, 7.83, 23.24], [-1.91, 2.02, 23.19], [-1.99, 1.79, 25.16], [-3.82, 1.97, 25.12], [1.98, 7.78, 24.96], [-3.84, 6.96, 48.41], [-6.7, 5.69, 48.39], [-6.74, 5.87, 45.64], [-3.79, 6.76, 45.67], [-3.81, 6.84, 42.54], [-6.74, 5.86, 42.54], [-6.74, 5.86, 39.6], [-3.81, 6.84, 39.6], [-3.81, 6.84, 36.66], [-6.74, 5.86, 36.66], [-6.74, 5.86, 33.71], [-3.81, 6.84, 33.71], [-3.73, 6.89, 30.72], [0.9, 2.01, 30.67], [0.72, 2.24, 27.84], [-3.58, 6.94, 27.97], [-5.79, 3.06, 48.41], [-4.75, 9.59, 48.39], [-4.79, 9.77, 45.64], [-5.74, 2.86, 45.67], [-5.76, 2.94, 42.54], [-4.79, 9.77, 42.54], [-4.79, 9.77, 39.6], [-5.76, 2.94, 39.6], [-5.76, 2.94, 36.66], [-4.79, 9.77, 36.66], [-4.79, 9.77, 33.71], [-5.76, 2.94, 33.71], [-1.9, 10.62, 30.77], [-4.63, 9.71, 30.68], [-4.48, 9.48, 27.83], [-1.92, 10.35, 27.71], [0.06, 5.01, 48.41], [-2.8, 3.74, 48.39], [-2.84, 3.91, 45.64], [0.11, 4.81, 45.67], [0.09, 4.89, 42.54], [-2.84, 3.91, 42.54], [-2.84, 3.91, 39.6], [0.09, 4.89, 39.6], [0.09, 4.89, 36.66], [-2.84, 3.91, 36.66], [-2.84, 3.91, 33.71], [0.09, 4.89, 33.71], [0.02, 4.83, 30.72], [-2.74, 3.84, 30.75], [-2.88, 3.95, 27.78], [-0.15, 4.78, 27.97], [-1.89, 1.11, 48.41], [-0.85, 7.64, 48.39], [-0.89, 7.82, 45.64], [-1.84, 0.91, 45.67], [-1.86, 0.99, 42.54], [-0.88, 7.81, 42.54], [-0.88, 7.81, 39.6], [-1.86, 0.99, 39.6], [-1.86, 0.99, 36.66], [-0.88, 7.81, 36.66], [-0.88, 7.81, 33.71], [-1.86, 0.99, 33.71], [-1.83, 1.1, 30.77], [-0.99, 7.88, 30.74], [-0.86, 7.77, 27.74], [-1.84, 1.37, 27.74]], "largest_force_eV_per_A": 0.061}, "notes_on_the_results": {"warnings": ["In the slab of PbS, the elements' potentials have shifted from the bulk's by amounts that differ by 0.27 eV, and their mean places its edges.", "Spin–orbit coupling may close or invert PbS's gap, so its edges may be out by a few tenths of an eV.", "The comparison with measurements had no search of the whole zone, and took every spin–orbit shift from r²SCAN, so it doesn't test how the edges of PbS are found here."]}, "run_times": ["structure search with the learned potential PET-MAD and D3 (189 atoms): 461 s on 16 vCPUs (AMD EPYC).", "r²SCAN+rVV10 potentials and edges of a bulk crystal in our DFT code, 2 runs (2 to 5 atoms): 4 to 5 s each on 16 vCPUs (AMD EPYC).", "HSE06 band edges of a bulk crystal in our DFT code, 2 runs (2 to 5 atoms): 5 to 8 s each on 16 vCPUs (AMD EPYC, Intel Xeon).", "r²SCAN+rVV10 relaxation of a slab in our DFT code, 5 runs (64 to 189 atoms): 58 to 744 s each on 16 vCPUs (AMD EPYC, Intel Xeon).", "r²SCAN+rVV10 single point of a slab in our DFT code, 2 runs (189 atoms): 351 to 402 s each on 60 vCPUs (AMD EPYC, Intel Xeon).", "r²SCAN+rVV10 single point of a slab in our DFT code, 3 runs (64 to 125 atoms): 49 to 346 s each on 16 vCPUs (AMD EPYC, Intel Xeon).", "HSE06 band edges of SrTiO₃, at listed points and over the zone, in our DFT code (5 atoms): 12 s on 16 vCPUs (Intel Xeon).", "HSE06 band edges of PbS, at listed points and over the zone, in our DFT code (2 atoms): 9 s on 16 vCPUs (AMD EPYC).", "HSE06 band edges of PbS over the zone, without and with spin–orbit coupling, each started from r²SCAN, in our DFT code (2 atoms): 54 s on 16 vCPUs (Intel Xeon)."]}